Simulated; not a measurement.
{"film": "amorphous In–Zn oxide (In:Zn = 1:1)", "defect": "one H in an oxygen vacancy", "series": "Single H atoms in oxygen vacancies in amorphous In–Zn oxide (In:Zn = 1:1), from site to site", "method": "Plane-wave PAW DFT in our DFT code, at the one k-point (¼, ¼, ¼) and at the film's own fixed lattice. r²SCAN found the structures, with the middle of a smooth cutoff at 330 eV in the searches and then at 540 eV. HSE06, DD-PBE0 and HISS are single points at those structures, at 510 eV. DD-PBE0 has 1/ε∞ = 0.248 of exact exchange, by the film's calculated ε∞, and HISS is a double range-separated hybrid. An even number of electrons was relaxed without spin, and then tested for a lower magnetic state in r²SCAN, but in the hybrids only at saddles with a narrow gap. \"HSE06, relaxed\" is no single point, but has each structure converged again in HSE06. At each charge DFT relaxed starting structures about the site, and for a full shell that stayed there a learned potential proposed more. The lowest form at the site was taken, which needn't be the lowest in the cell. Where hops were searched, it then settled, step by step, into any lower minimum that it reaches with its electrons kept, either over less than 0.2 eV or, if that minimum is no hop away, by a way no higher than its lowest hop. Values are for the settled form unless they say otherwise. Only forms with the H on metal were searched, and a hydroxyl beside trapped electrons may lie lower. Further electrons count as the defect's if a metal within 4.2 Å of the H has a good share of them, so their trap may be a new bond beside it. Some starts at −1 moved metals or an O by 1 to 3 Å to make room for one, and how fast such a form arises is unknown. The learned potential followed up only the first round of those starts, and only where that gave a new or lower form. A hop moves an O or H by over 1.5 Å to another site, or changes what an H is bonded to. It keeps any trapped electrons at every minimum and saddle on its way, and in r²SCAN has a barrier back of at least 0.15 eV. Its barrier is r²SCAN's highest saddle over the start, with no zero-point energy or correction for images. Where it has several, those within 0.1 eV of that one were tested too, and some lower ones, as where its prefactor is large. Its rate adds the waiting time over any of them that lengthens the wait by a quarter or more in some method. An untested one may still be the slowest. A rate is along that one way, and counts no time in any minimum but the start. A hop's end may fall further. A single hop may be undone, so these aren't the activation energies of diffusion. Climbing-image nudged elastic bands (NEBs) ran towards the likeliest neighbouring minima. A saddle was sought at each hump, and any that converged was relaxed down both sides, until saddles, or NEBs with no hump, joined the two ends, or a few rounds had run. The lowest hops found are given, with each sort of end in turn. Rates are from harmonic transition-state theory with quantum modes and no thermal expansion, times Skodje and Truhlar's tunnelling factor for a parabolic barrier. A prefactor is one saddle's rate divided by exp(−barrier/kT), so it includes the zero-point energy, which the barrier leaves out. Every method's rate has r²SCAN's prefactor, in which any other mode within 15 cm⁻¹ of zero counts as 15. The modes are the whole cell's, at the lower cutoff. Structures and charges are r²SCAN's. In, Ga and Zn count as bonded to O within 2.65, 2.35 and 2.5 Å, and to H within 2.45, 2.2 and 2.25. A bond to O is broken or made if it passes that by 0.15 Å on both sides. Coordinates are in Å from the O, the vacant site, the H or the middle of two H.", "film's_making": "The film is modelled by 7 cubic, periodic and stoichiometric cells of 162 atoms, with no surface and no hydrogen of their own. A learned potential cooled each from a melt, at 10 K/ps from 1,900 to 700 K, at no pressure. 5 more of this film's cells were dropped for beginning to crystallise. r²SCAN relaxed the cells to zero pressure, though a cube keeps a shear stress of about 1 GPa, and aged them: it put a vacancy (neutral, and +2) or a proton at each O, or a hydride beside each metal atom, relaxed, undid that and relaxed again, and kept any form that was over 0.04 eV lower with no O–O or metal–metal bond. A wider search can still find lower ones. A sputtered or ALD film isn't made so, and its structure may differ.", "known_errors": "At 34 sites r²SCAN's search was repeated with twice the effort and another seed. Of their 50 lowest barriers, 37 stayed within 0.05 eV. The rest moved by a median of 24%, and three several-fold, mostly as the defect began in another form. At the full cutoff and with opposite finite differences, 12 hops' r²SCAN prefactors moved by 0.08 of a decade (root mean square; 20%), but the harmonic approximation itself wasn't tested. Converged again in cells eight times as large, in r²SCAN at the lower cutoff, 61 barriers moved by 0.10 eV (root mean square; 12% of their mean), and most where the defect rearranges the film widely. Nine more had saddles whose filled level lay over r²SCAN's conduction edge or within 0.3 eV of it, and at least four of those ionised. Even with their electrons kept at the defect, the nine fell by 25% on average (17% in HSE06 at those structures), and two by over 75%. At the same structures, 31 r²SCAN barriers differed in VASP by 0.05 eV (root mean square; 6%). Against the RPA at the same structures, 36 barriers of defects with H were on average 12% lower in r²SCAN, and 7 to 8% in HSE06 and DD-PBE0, while HISS's scattered by 12%. For 24 of bare vacancies, the root mean square difference was 5% in HSE06 and DD-PBE0, 10% in r²SCAN and 14% in HISS.", "lab_check": "We found no measured barrier or rate that is known to be this defect's, so these values are unchecked. Models of films' anneals and transistors' drift that were built on like calculations have missed their tests against measurements.", "cell": {"atoms": "In36 Zn36 O90", "side_Å": 12.82, "film's_density_g/cm³": 6.32}, "site": "cell 1, site 87 (In2Zn), an O that was chosen at random, apart from its cell's others", "charges": [{"charge": "+1", "start": {"vacant_O_site_in_the_perfect_film": {"its_metals_(and_how_many_O_each_has)": "Zn at 1.91 Å (4 O), In at 1.99 Å (5 O), In at 2.05 Å (6 O)", "Bader_charge_e": -1.27, "electron's_potential_energy_over_the_mean_at_O_eV": 0.58}, "hydrogen_is": "H on metal", "hydrogen": [{"nearest_O_Å": 2.739, "its_metals": "In at 1.86 Å (4 O), Zn at 1.90 Å (3 O), In at 2.17 Å (5 O)", "Bader_charge_e": -0.46}]}, "search": "36 relaxations at neighbouring places, 28 NEBs and 33 saddles", "ionising": "It can give electrons to the conduction band, as it becomes a hydroxyl. In r²SCAN the lowest such way found has its top 1.74 eV over the start. That is only an upper bound, and has no rate, since the band lies well over its true edge at this k-point.", "hops": [{"hop": "from H on metal to a hydroxyl", "saddles_on_the_way": 1, "H_moves_Å": [2.44], "film's_change": {"furthest_move": "O by 0.62 Å", "move_over_0.5_Å": "2 O", "bonds_broken": "1 Zn–O"}, "saddle": {"its_unstable_mode_moves_most": "H", "hydrogen": [{"nearest_O_Å": 1.442, "next_O_Å": 2.66, "between_those_O_Å": 3.41, "nearest_O's_metals": "Zn at 1.99 Å (4 O), In at 2.17 Å (5 O), In at 2.17 Å (5 O)", "its_metals": "In at 1.92 Å (4 O), In at 2.15 Å (5 O)", "Bader_charge_e": -0.03}], "atoms_within_3.5_Å_of_the_moving_H_xyz": "H 0.00 0.00 0.00; O -0.54 -0.25 -1.31; In 0.76 -0.31 1.74; In -2.14 0.23 0.06; Zn 0.58 0.98 -2.40; O 2.16 -1.52 0.34; Zn 1.99 -1.49 -1.52; O -2.04 -1.48 1.54; O 2.15 1.69 -1.54; Zn -0.84 2.88 1.04; O -2.09 2.48 -0.37; In -0.83 -1.87 -2.74; O 2.52 0.75 2.24", "imaginary_wavenumber_cm⁻¹": 1153}, "end": {"hydrogen_is": "a hydroxyl", "hydrogen": [{"nearest_O_Å": 1.015, "next_O_Å": 1.62, "between_those_O_Å": 2.64, "nearest_O's_metals": "Zn at 2.04 Å (4 O), In at 2.16 Å (5 O), In at 2.28 Å (5 O)", "Bader_charge_e": 0.61}], "trapped_electrons": {"of_the_highest_filled_level": "In with 4 O has 15% (and gains 0.54 e), Zn with 3 O has 10% (and gains 0.24 e), In with 5 O has 9% (and gains 0.38 e)", "closest_of_those_metals": "Zn–In at 2.72 Å, against 3.02 in the perfect film"}}, "end_over_the_start_eV": {"r²SCAN": -0.27, "HSE06": -0.43, "DD-PBE0": -0.42, "HISS": -0.31, "HSE06, relaxed": -0.43}, "barrier_eV": {"r²SCAN": 1.06, "HSE06": 1.07, "DD-PBE0": 1.08, "HISS": 1.27, "HSE06, relaxed": 1.08}, "barrier's_range_across_methods": {"eV": 0.22, "percent_of_their_mean": 19}, "zero-point_change_eV": -0.06, "rates": {"100 °C": {"prefactor_THz": 110.0, "log10_of_the_rate_per_second": {"r²SCAN": -0.2, "HSE06": -0.4, "DD-PBE0": -0.5, "HISS": -3.1, "HSE06, relaxed": -0.6}, "range_in_decades": 2.9, "H's_rate_over_D's": 3.1}, "250 °C": {"prefactor_THz": 49.0, "log10_of_the_rate_per_second": {"r²SCAN": 3.5, "HSE06": 3.3, "DD-PBE0": 3.3, "HISS": 1.4, "HSE06, relaxed": 3.2}, "range_in_decades": 2.1, "H's_rate_over_D's": 2.0}, "400 °C": {"prefactor_THz": 35.0, "log10_of_the_rate_per_second": {"r²SCAN": 5.6, "HSE06": 5.5, "DD-PBE0": 5.4, "HISS": 4.0, "HSE06, relaxed": 5.4}, "range_in_decades": 1.6, "H's_rate_over_D's": 1.7}}}, {"hop": "from H on metal to a hydroxyl", "saddles_on_the_way": 1, "H_moves_Å": [2.8], "film's_change": {"furthest_move": "O by 0.56 Å", "move_over_0.5_Å": "1 O", "bonds_broken": "2 Zn–O", "bonds_made": "1 In–O"}, "saddle": {"its_unstable_mode_moves_most": "H", "hydrogen": [{"nearest_O_Å": 1.52, "its_metals": "In at 1.87 Å (4 O), In at 2.05 Å (5 O)", "Bader_charge_e": -0.13}], "atoms_within_3.5_Å_of_the_moving_H_xyz": "H 0.00 0.00 0.00; O -1.05 -1.09 0.15; In 1.83 0.17 0.34; In -0.98 0.88 -1.58; In -0.10 -2.52 1.42; O 1.96 -1.79 1.23; O 1.39 0.89 2.44; Zn -2.89 -0.43 0.42; O 0.50 0.27 -2.91; Zn -1.21 -2.35 -1.46; O -2.68 1.53 -0.33; O -2.13 -0.72 -2.34; O 3.10 -0.95 -1.10", "imaginary_wavenumber_cm⁻¹": 1061}, "end": {"hydrogen_is": "a hydroxyl", "hydrogen": [{"nearest_O_Å": 0.97, "next_O_Å": 2.51, "between_those_O_Å": 2.97, "nearest_O's_metals": "Zn at 2.11 Å (4 O), In at 2.21 Å (6 O), In at 2.44 Å (5 O)", "Bader_charge_e": 0.55}], "trapped_electrons": {"of_the_highest_filled_level": "In with 4 O has 19% (and gains 0.61 e), In with 5 O has 10% (and gains 0.38 e), Zn with 3 O has 8% (and gains 0.19 e)", "closest_of_those_metals": "In–Zn at 2.77 Å, against 3.02 in the perfect film"}}, "end_over_the_start_eV": {"r²SCAN": -0.08, "HSE06": -0.16, "DD-PBE0": -0.16, "HISS": -0.04, "HSE06, relaxed": -0.16}, "barrier_eV": {"r²SCAN": 1.14, "HSE06": 1.14, "DD-PBE0": 1.15, "HISS": 1.27, "HSE06, relaxed": 1.14}, "barrier's_range_across_methods": {"eV": 0.14, "percent_of_their_mean": 12}, "zero-point_change_eV": -0.03, "rates": {"100 °C": {"prefactor_THz": 66.0, "log10_of_the_rate_per_second": {"r²SCAN": -1.5, "HSE06": -1.6, "DD-PBE0": -1.7, "HISS": -3.4, "HSE06, relaxed": -1.6}, "range_in_decades": 1.8, "H's_rate_over_D's": 2.5}, "250 °C": {"prefactor_THz": 38.0, "log10_of_the_rate_per_second": {"r²SCAN": 2.6, "HSE06": 2.6, "DD-PBE0": 2.5, "HISS": 1.3, "HSE06, relaxed": 2.5}, "range_in_decades": 1.3, "H's_rate_over_D's": 1.8}, "400 °C": {"prefactor_THz": 31.0, "log10_of_the_rate_per_second": {"r²SCAN": 5.0, "HSE06": 5.0, "DD-PBE0": 4.9, "HISS": 3.9, "HSE06, relaxed": 4.9}, "range_in_decades": 1.0, "H's_rate_over_D's": 1.6}}}, {"hop": "H moves among the metals", "saddles_on_the_way": 1, "H_moves_Å": [2.87], "film's_change": {"furthest_move": "O by 2.14 Å", "move_over_0.5_Å": "4 O and 2 Zn", "bonds_broken": "2 In–O and 4 Zn–O", "bonds_made": "4 In–O and 1 Zn–O"}, "saddle": {"its_unstable_mode_moves_most": "H", "hydrogen": [{"nearest_O_Å": 2.182, "its_metals": "Zn at 1.53 Å (2 O), In at 2.28 Å (5 O)", "Bader_charge_e": -0.35}], "atoms_within_3.5_Å_of_the_moving_H_xyz": "H 0.00 0.00 0.00; Zn 0.32 0.43 1.44; O -1.71 -0.67 -1.18; In -0.91 1.51 -1.45; In -1.05 -2.30 0.07; O 1.15 1.54 -1.93; O 2.15 1.04 1.35; Zn 2.16 1.99 -0.38; Zn 1.45 -1.57 -2.20; O -0.47 0.30 3.09; O 0.45 -2.94 -1.25; O -2.67 -1.52 1.40; O 3.05 -0.93 -1.34; O -2.78 2.02 -0.56", "imaginary_wavenumber_cm⁻¹": 230}, "end": {"hydrogen_is": "H on metal", "hydrogen": [{"nearest_O_Å": 2.76, "its_metals": "Zn at 1.63 Å (3 O), In at 1.94 Å (4 O)", "Bader_charge_e": -0.42}]}, "end_over_the_start_eV": {"r²SCAN": 0.96, "HSE06": 1.01, "DD-PBE0": 1.0, "HISS": 0.96, "HSE06, relaxed": 1.02}, "barrier_eV": {"r²SCAN": 1.68, "HSE06": 1.86, "DD-PBE0": 1.85, "HISS": 2.04, "HSE06, relaxed": 1.84}, "barrier's_range_across_methods": {"eV": 0.36, "percent_of_their_mean": 19}, "zero-point_change_eV": -0.05, "rates": {"100 °C": {"prefactor_THz": 330.0, "log10_of_the_rate_per_second": {"r²SCAN": -8.2, "HSE06": -10.6, "DD-PBE0": -10.5, "HISS": -13.0, "HSE06, relaxed": -10.4}, "range_in_decades": 4.8, "H's_rate_over_D's": 1.2}, "250 °C": {"prefactor_THz": 320.0, "log10_of_the_rate_per_second": {"r²SCAN": -1.7, "HSE06": -3.4, "DD-PBE0": -3.3, "HISS": -5.1, "HSE06, relaxed": -3.3}, "range_in_decades": 3.4, "H's_rate_over_D's": 1.2}, "400 °C": {"prefactor_THz": 320.0, "log10_of_the_rate_per_second": {"r²SCAN": 1.9, "HSE06": 0.6, "DD-PBE0": 0.6, "HISS": -0.7, "HSE06, relaxed": 0.7}, "range_in_decades": 2.7, "H's_rate_over_D's": 1.2}}}]}], "note_on_the_runs": "A run of rough relaxations has up to four, with the time of all and the steps of the longest.", "run_times": ["rough r²SCAN relaxations of a search, in our DFT code, 9 runs (162 atoms): 305 to 518 s each on 8 vCPUs (AMD EPYC, Intel Xeon).", "rough r²SCAN bands, with their saddles and descents, in our DFT code, 28 runs (162 atoms): 108 to 1,798 s each on 8 vCPUs (AMD EPYC, Intel Xeon).", "r²SCAN saddle search and single point, in our DFT code, 4 runs (162 atoms): 259 to 328 s each on 8 vCPUs (AMD EPYC).", "single points in HSE06, DD-PBE0, HISS, with the search for lower states, in our DFT code, 6 runs (162 atoms): 35 to 45 s each on one H200.", "HSE06 saddle search and single point, in our DFT code, 3 runs (162 atoms): 28 to 30 s each on one H200.", "r²SCAN relaxation and single point, in our DFT code, 3 runs (162 atoms): 219 to 301 s each on 8 vCPUs (AMD EPYC, Intel Xeon).", "HSE06 relaxation and single point, in our DFT code, 3 runs (162 atoms): 20 to 21 s each on one H200.", "the whole cell's rough r²SCAN force constants, by finite differences, in our DFT code, 4 runs (162 atoms): 144 to 166 s each on one H200."]}